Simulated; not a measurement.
{"formula": "BaSiB2Se6", "space_group": "P1", "property": "orbital make-up of the electronic states", "method": {"name": "r²SCAN, with Löwdin's projections of the states", "program": "our DFT code", "known_error": "In our tests on 61 crystals, our DFT code and VASP agreed within 0.05 eV on a centre and 1 point on a share nine times in ten, but another choice of orbitals often changes a share by 10 to 60% of itself, and typically moves a centre by 0.1 eV, or by 0.3 for an early metal's d and 0.7 for a metal's p."}, "notes": ["Our DFT code projects the states on free atoms' orbitals, made orthogonal by Löwdin's method, and our own script averages over energy, so counts and shares are approximate.", "A shell's centre is the mean energy of the middle 80% of its filled states, over all its element's atoms, and its marks are the means around their 10% and 90% points. Its count includes its share of the bonds, so a formally empty shell has one too.", "Energies are from the valence-band top, and states are counted down to −17 eV. A shell may have gaps between its marks, so its centre is a mean and needn't be a level. Weight in a distant band can pull a mark far out, and the centre too.", "The shares of the highest filled and the lowest empty state are means over any states that are degenerate with them. Those within 0.3 eV can differ, since a flatter band nearby can outweigh that state.", "The rest of the states lies in shells that aren't named, such as most elements' outer s, or in no orbital, as between the atoms. Most metals' empty p shells aren't projected on, so their neighbours' counts and shares take in part of that weight.", "The empty d shell of Ba is projected on for the shares, and not for the counts.", "The d shell of Ba is wide enough to take in part of the neighbours' states, so its weight in the filled states can be too high.", "These states are calculated without spin–orbit coupling, which would split Ba 5p and Se 4p.", "The remaining notes are on the crystal's structure and ground state.", "The gap in r²SCAN is typically 20 to 30% too narrow, by our tests."], "structure": {"cell": {"a": 6.141, "b": 6.246, "c": 6.328, "alpha": 102.12, "beta": 98.9, "gamma": 100.71}, "sites": [["Ba", "1a", 0, 0, 0], ["Si", "1a", 0.4552, 0.2033, 0.5976], ["B", "1a", 0.1884, 0.609, 0.4348], ["B", "1a", 0.6118, 0.468, 0.195], ["Se", "1a", 0.1268, 0.3177, 0.5481], ["Se", "1a", 0.3087, 0.5653, 0.1497], ["Se", "1a", 0.3971, 0.8675, 0.696], ["Se", "1a", 0.5681, 0.1563, 0.2666], ["Se", "1a", 0.7277, 0.4254, 0.895], ["Se", "1a", 0.8834, 0.7137, 0.3986]], "relaxed_in": "r²SCAN", "starting_structure": "a guess, made by putting other elements into another crystal's structure, and relaxing or resizing it with learned potentials"}, "values": {"filled_shells": {"Ba 5p": {"electrons_per_atom": 6.0, "centre_eV": -12.71, "lower_mark_eV": -13.2, "upper_mark_eV": -12.4}, "Si 3p": {"electrons_per_atom": 2.3, "centre_eV": null, "lower_mark_eV": null, "upper_mark_eV": -1.9}, "B 2p": {"electrons_per_atom": 2.3, "centre_eV": null, "lower_mark_eV": null, "upper_mark_eV": -1.6}, "Se 4p": {"electrons_per_atom": 4.4, "centre_eV": -2.51, "lower_mark_eV": -6.2, "upper_mark_eV": -0.4}}, "shares_within_0.3_eV_of_the_valence_band_top_percent": {"Se 4p": 91, "Ba 5d": 4, "B 2p": 2, "Si 3p": 1, "the rest": 3}, "shares_within_0.3_eV_of_the_conduction_band_bottom_percent": {"Ba 5d": 23, "Se 4p": 22, "Si 3p": 14, "B 2p": 11, "the rest": 31}, "shares_of_the_highest_filled_state_percent": {"Se 4p": 92, "Ba 5d": 4, "B 2p": 2, "the rest": 3}, "shares_of_the_lowest_empty_state_percent": {"Ba 5d": 31, "Si 3p": 18, "B 2p": 13, "Se 4p": 13, "the rest": 25}}, "ground_state": {"method": "r²SCAN", "program": "our DFT code", "energy_above_hull_meV_per_atom": 10, "magnetic_order": "none"}, "notes_on_the_results": {"notes": ["Part of Si 3p lies far down, among the s bands, which pull its lower mark down to −13.4 eV, and can pull its centre too, which comes out at −5.83 eV, so neither is given as a value.", "Part of B 2p lies far down, among the s bands, which pull its lower mark down to −13.0 eV, and can pull its centre too, which comes out at −5.61 eV, so neither is given as a value.", "The highest energy at which Ba 5p holds most of the states is −12.58 eV, with no empty range between that and the next filled states."]}, "run_times": {"this_property": ["Our DFT code, r²SCAN single point with density of states, 2 runs (10 atoms, 100 k-points, 900-point k-mesh for the density of states): 73 to 76 s each on 16 vCPUs (AMD EPYC).", "Of these, the runs added for the analysis of the shells (methods run: r²SCAN) used 19 vCPU-minutes.", "Of these, the runs added for the analysis of the band edges (methods run: r²SCAN) used 20 vCPU-minutes.", "A calculation may also rest on runs that weren't added for it."]}}